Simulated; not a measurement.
{"formula": "Ag3V4S8", "space_group": "Cm", "property": "magnetic ordering temperature, exchange couplings and magnons", "method": {"name": "r²SCAN linear response, with a classical Monte Carlo", "program": "The DFT code and UppASD 6.0.2", "known_error": "On insulators it came within a fifth of the measured ordering temperature for 10 of 16 in our first test, but within a quarter for only 3 of 11 in a second, where it gave 0.5 to 5 times the measured one."}, "notes": ["These values belong to the calculated collinear order, which may well not be the real one, and another order would have others.", "The spins are turned slightly, with all the electrons free to relax, and the energy is mapped on E = −Σ J e·e over pairs of unit vectors, so a positive J favours parallel spins.", "The response is on a k-mesh of 50 points, with 312 empty bands and a smearing of 0.05 eV.", "The model leaves out anisotropy, which can hold a collinear order against a small gain.", "The Curie–Weiss temperature is much rougher than an ordering temperature, and can have the wrong sign where couplings compete.", "A coupling's neighbours are the number of such pairs that an atom of its first site has, on average.", "With the same couplings, quantum spins S would have mean-field and Curie–Weiss temperatures (S + 1)/S times as large as these classical ones.", "An element's sites are numbered as they come in the structure.", "The remaining notes are on the crystal's structure and ground state.", "r²SCAN can choose the wrong magnetic order, or give one to a crystal that really has none."], "caution": "Some of these results are doubtful; see the notes after them.", "structure": {"cell": {"a": 11.871, "b": 6.94, "c": 7.909, "beta": 120.76}, "sites": [["Ag", "2a", 0, 0, 0], ["Ag", "4b", 0.2125, 0.2307, 0.0094], ["V", "2a", 0.2992, 0, 0.5515], ["V", "2a", 0.798, 0, 0.5414], ["V", "4b", 0.0783, 0.2737, 0.5422], ["S", "2a", 0.0446, 0, 0.7174], ["S", "2a", 0.0749, 0, 0.3453], ["S", "2a", 0.5464, 0, 0.745], ["S", "2a", 0.5745, 0, 0.318], ["S", "4b", 0.307, 0.2524, 0.7645], ["S", "4b", 0.3367, 0.245, 0.366]], "relaxed_in": "r²SCAN", "starting_structure": "a guess, made by putting other elements into another crystal's structure, and relaxing or resizing it with learned potentials"}, "values": {"neel_temperature_K": null, "mean_field_temperature_K": null, "curie_weiss_temperature_K": 699, "model_keeps_the_order": false, "magnon_bandwidth_meV": null, "mean_spins_with_what_they_induce_μB": {"V1": 1.76, "V2": 1.81, "V3": 1.69}, "chief_couplings": [{"pair": "V2–V3", "distance_Å": 3.05, "neighbours": 2, "spins": "parallel", "J_meV": 72.1}, {"pair": "V2–V3", "distance_Å": 3.83, "neighbours": 2, "spins": "parallel", "J_meV": 10.6}, {"pair": "V2–V3", "distance_Å": 7.12, "neighbours": 2, "spins": "opposed", "J_meV": 1.1}, {"pair": "V3–V3", "distance_Å": 3.14, "neighbours": 1, "spins": "parallel", "J_meV": 57.4}, {"pair": "V3–V3", "distance_Å": 3.8, "neighbours": 1, "spins": "parallel", "J_meV": 8.4}, {"pair": "V1–V3", "distance_Å": 3.21, "neighbours": 2, "spins": "parallel", "J_meV": 64.1}, {"pair": "V1–V3", "distance_Å": 3.7, "neighbours": 2, "spins": "parallel", "J_meV": 5.9}, {"pair": "V1–V3", "distance_Å": 5.66, "neighbours": 2, "spins": "parallel", "J_meV": -4.9}, {"pair": "V1–V2", "distance_Å": 3.47, "neighbours": 2, "spins": "parallel", "J_meV": -5.3}]}, "ground_state": {"method": "r²SCAN", "program": "dft", "energy_above_hull_meV_per_atom": 7, "magnetic_order": "antiferromagnetic", "kind_of_order_is_decided_in_this_method": false}, "notes_on_the_results": {"notes": ["In this calculation it is an insulator, with a gap of 0.40 eV. That is judged on a k-mesh, between whose points so narrow a gap may close.", "All of one atom's couplings add up to: V1 +122, V2 +153, V3 +222 meV. In such a sum each counts as positive where it favours this order. The model fades them out between 7 and 14 Å, and each sum is of the faded ones, though the chief couplings are given whole. In the model, parallel spins lie 1.5 meV per spin below this order, with the structure held.", "Cooled in UppASD, the model ends in another collinear order, 1.4 meV per spin below this order. That gain is 1.6% of the cooled state's energy. In that state the V2–V3 pairs at 7.12 Å that are opposed in this order have a mean cosine of +1.00, and the V1–V3 pairs at 7.27 Å that are opposed in this order have a mean cosine of +1.00.", "In a classical Monte Carlo (UppASD) the cooled state orders at 293 K, against 735 K in mean field. Since that state isn't the collinear order that was calculated, neither of its temperatures is given as a value.", "The remaining notes are on the crystal's structure and ground state.", "The magnetic order is undecided, since a last start reached a state below the one that is given, and no other orders were tried there.", "Relaxed from the opposed order's symmetrised structure and larger moments, the crystal reaches a state with parallel spins that lies 1.5 meV per V below the state that is given, with a gap of about 0.3 eV.", "Without a U, the gap in r²SCAN of a compound with moments on an open d shell can be several times too narrow."]}, "run_times": {"this_property": ["r²SCAN single point (30 atoms, 30 k-points, spin-polarised, light settings): 22 s on 16 vCPUs (Intel Xeon).", "r²SCAN single point with exchange couplings (30 atoms, 50 k-points, spin-polarised): 28 min on 32 vCPUs (Intel Xeon).", "UppASD, classical Heisenberg Monte Carlo temperature scan with the model's ground state (8 spins and 628 couplings per cell, supercells of some thousands of spins): 80 s on 16 vCPUs (AMD EPYC).", "Together these used 15 vCPU-hours."]}}